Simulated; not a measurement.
{"material": "P-6m2 MoP(10-11) on P4₂/mnm TiO₂(100)", "family": "metals on semiconductors and insulators", "design": {"substrate": "TiO2", "film": "MoP", "fit": 1}, "method": "One abrupt interface between two stoichiometric slabs in vacuum, at 0 K, with the film strained to the substrate. Each crystal was relaxed beforehand in r²SCAN+rVV10 in VASP. The learned potential PET-MAD ranked its faces and endings, and with D3 chose the arrangement, and but for a ferromagnet set the film's thinning and inner displacements and each slab's far face, which DFT holds as they are. r²SCAN+rVV10 in our DFT code (PAW, 480 eV, dipole correction) relaxed up to 6 Å on each side of the interface, and the same atoms of each slab alone, for up to three pairs of endings. The values are those of the pair with the highest work of separation less what its two cuts cost in the potential. Band edges are those of the unstrained bulk crystals in HSE06, plus any spin–orbit shift from r²SCAN in VASP, lined up by the atoms' potentials in each slab's middle, and followed to the interface along any field there.", "check_against_measurements": {"summary": "The barriers were compared with published measurements on 249 pairs, whatever face was measured and with a pair's two barriers related by its measured gap, and were 0.45 eV off for electrons and 0.53 for holes (root mean square), with the largest misses on wide gaps. Their differences between two substrates under one metal beat predicting none, though for electrons only narrowly without the gaps of over 5 eV, but those between two metals on one substrate didn't: they were 0.44 eV off against 0.38, though 70% of those measured at 0.2 eV or more had the right sign. The works were compared with those of 62 pairs, mostly from liquid drops on ceramics or glass and then raised by 28% (the median by which the solid metals' calculated surface energies exceed their liquids' measured surface tensions), and were 0.76 J/m² too high on average, most of all on nitrides, SiC and diamond, and their differences were worse than predicting none (1.04 against 0.54 J/m²). The dipole is unchecked. Where two metals' barriers were calculated to differ by 0.65 eV or more, the measured difference was typically a third of that, so a ranking of metals is the calculation's, and may not hold in real contacts. The 25 electron barriers that were calculated at 0.6 eV or less, with 1.5 eV or more for holes, were 0.5 eV too low on average. About a fifth of the library was added after this comparison: most of its magnets, ordered alloys and semimetals, every crystal of over 24 atoms, and those with Pr, Nd or a noble gas. Eleven electron barriers with those metals, seven of them Cr's, were then 0.77 eV off, or 0.43 without Cr on BN, which was 2.2 eV too low. Three more were stopped unfinished.", "properties": {"electron barrier": {"bar": "missed, with an error in a change of substrate of 0.63 eV, against a bar of 0.40 and 1.31 for predicting no change", "least_change_taken_as_resolved": "0.65 eV"}, "hole barrier": {"bar": "missed, with an error in a change of substrate of 0.80 eV, against a bar of 0.40 and 1.71 for predicting no change", "least_change_taken_as_resolved": "0.8 eV"}}, "failed": {"a barrier's change between two metals on one substrate": "an error of 0.44 eV, against a bar of 0.40 and 0.38 for predicting no change", "work of separation": "an error in a change of 1.04 J/m², against a bar of 0.45 and 0.54 for predicting no change"}}, "known_limit": "Against measurements of liquid metals on crystals with a gap, this method's works of separation did worse than predicting no change. They are those of ideal, clean faces, and can be many times the measured ones, above all on diamond, SiC and nitrides.", "warnings": ["Nothing tests whether the two crystals would react, or whether this interface could be grown. Other faces, endings or oxygen contents can give very different values."], "caution": "Some of these results are doubtful; see the notes after them.", "substrate": {"formula": "TiO2", "space_group": "P4_2/mnm", "lattice_lengths_A": [4.587, 4.587, 2.957], "face": "(100)", "cells_in_the_ending": 1, "outer_planes_before_relaxing": "O, Ti at 0.9 Å, O at 1.8 Å, O at 2.3 Å", "hse06_gap_eV": 3.37, "spin_orbit_coupling_included": false, "bare_ionisation_energy_eV": 8.38, "bare_electron_affinity_eV": 5.0}, "film": {"formula": "MoP", "space_group": "P-6m2", "lattice_lengths_A": [3.229, 3.229, 3.18], "face": "(10-11)", "cells_in_the_ending": 1, "outer_planes_before_relaxing": "Mo, P at 0.4 Å, Mo at 2.1 Å, P at 2.5 Å", "bare_work_function_eV": 4.56}, "fit": "4 cells of MoP(10-11) on 4 of TiO₂(100), with [11-2-3] along [010], in 54.3 Å² and 144 atoms; the film is strained by +1.2% and −2.0% in the plane and +0.4% along its normal", "values": {"electron_barrier_eV": 0.52, "hole_barrier_eV": 2.85, "work_of_separation_J_per_m2": 1.28, "shortest_distance_across_A": 2.04, "interface_dipole_eV": -0.96}, "standard_errors": {"electron_barrier_eV": 0.2, "hole_barrier_eV": 0.2}, "definitions": {"electron_barrier_eV": "The substrate's conduction edge less the Fermi level.", "hole_barrier_eV": "The Fermi level less the substrate's valence edge.", "work_of_separation_J_per_m2": "The energy to part the interface into two relaxed slabs, with the film still strained.", "shortest_distance_across_A": "The shortest distance between an atom of the substrate and one of the film.", "interface_dipole_eV": "How far joining raises the film's levels against the substrate's, from where a common vacuum level puts them.", "standard_errors": "Rough allowances for tied endings, a field in a slab or charge in r²SCAN's bands. They aren't statistical, and leave out the method's own error."}, "search": ["the learned potential PET-MAD, with D3's dispersion, relaxed 32 placings, and has a work of separation of 1.40 J/m² for this one", "TiO₂ ends, before relaxing and in one cell of its face, in O, Ti at 0.9 Å, O at 1.8 Å, O at 2.3 Å", "MoP ends, before relaxing and in one cell of its face, in Mo, P at 0.4 Å, Mo at 2.1 Å, P at 2.5 Å"], "other_endings": [], "bonding": "shortest distance across 2.04 Å (Mo–O, the film's atom first); contacts within 1.17 times their covalent radii and 0.7 Å of both atoms' shortest: Mo–O 7.4 per nm² at 2.04–2.19 Å, P–Ti 1.8 per nm² at 2.90 Å", "structure": {"cell_A": [[0.0, 4.587, 0.0], [-11.83, 0.0, 0.0], [0.0, 0.0, 44.8]], "symbols": "O Ti O O Ti O O Ti O O Ti O O Ti O O Ti O O Ti O O Ti O O Ti O O Ti O O Ti O O Ti O O Ti O O Ti O O Ti O O Ti O O Ti O O Ti O O Ti O O Ti O O Ti O O Ti O O Ti O O Ti O O Ti O O Ti O O Ti O O Ti O O Ti O O Ti O O Ti O O Ti O P Mo P Mo P Mo P Mo P Mo P Mo P Mo P Mo P Mo P Mo P Mo P Mo P Mo P Mo P Mo P Mo P Mo P Mo P Mo P Mo P Mo P Mo P Mo P Mo", "substrate_atoms": 96, "positions_from_the_learned_potential_A": [[-8.87, 1.71, 7.04], [-7.4, 2.21, 8.01], [-8.87, 3.41, 8.79], [-7.39, 1.0, 9.38], [-8.88, 4.55, 10.25], [-7.39, 3.74, 11.15], [-8.87, 1.45, 11.66], [-7.39, 2.29, 12.57], [-8.87, 3.19, 13.46], [-7.39, 0.9, 13.96], [-8.87, 0.0, 14.86], [-7.39, 3.69, 15.76], [-8.87, 1.4, 16.26], [-7.39, 2.29, 17.15], [-8.87, 3.19, 18.05], [-7.39, 0.9, 18.55], [-8.87, 0.0, 19.45], [-7.4, 3.75, 20.39], [-8.85, 1.48, 20.83], [-7.39, 2.3, 21.67], [-8.9, 3.26, 22.71], [-7.41, 1.11, 23.19], [-8.86, 0.06, 23.87], [-7.39, 4.11, 25.02], [-5.92, 1.71, 7.04], [-4.44, 2.21, 8.01], [-5.91, 3.41, 8.79], [-4.44, 1.0, 9.38], [-5.92, 4.55, 10.25], [-4.44, 3.74, 11.15], [-5.91, 1.45, 11.66], [-4.44, 2.29, 12.57], [-5.91, 3.19, 13.46], [-4.44, 0.9, 13.96], [-5.91, 0.0, 14.86], [-4.44, 3.69, 15.76], [-5.91, 1.4, 16.26], [-4.44, 2.29, 17.15], [-5.91, 3.19, 18.05], [-4.44, 0.9, 18.55], [-5.91, 0.0, 19.45], [-4.43, 3.71, 20.39], [-5.9, 1.42, 20.91], [-4.41, 2.27, 21.77], [-5.93, 3.31, 22.61], [-4.42, 1.08, 23.34], [-5.89, 4.56, 23.9], [-4.53, 3.72, 24.94], [-2.96, 1.71, 7.04], [-1.48, 2.21, 8.01], [-2.95, 3.41, 8.79], [-1.48, 1.0, 9.38], [-2.97, 4.55, 10.25], [-1.48, 3.74, 11.15], [-2.96, 1.45, 11.66], [-1.48, 2.29, 12.57], [-2.96, 3.19, 13.46], [-1.48, 0.9, 13.96], [-2.96, 0.0, 14.86], [-1.48, 3.69, 15.76], [-2.96, 1.4, 16.26], [-1.48, 2.29, 17.15], [-2.96, 3.19, 18.05], [-1.48, 0.9, 18.55], [-2.96, 0.0, 19.45], [-1.49, 3.71, 20.41], [-2.94, 1.4, 20.94], [-1.47, 2.32, 21.76], [-2.96, 3.28, 22.68], [-1.47, 1.03, 23.4], [-2.95, 4.42, 24.13], [-1.45, 3.58, 24.97], [-0.0, 1.71, 7.04], [-10.35, 2.21, 8.01], [-11.83, 3.41, 8.79], [-10.35, 1.0, 9.38], [-0.01, 4.55, 10.25], [-10.35, 3.74, 11.15], [-11.83, 1.45, 11.66], [-10.35, 2.29, 12.57], [0.0, 3.19, 13.46], [-10.35, 0.9, 13.96], [0.0, 0.0, 14.86], [-10.35, 3.69, 15.76], [0.0, 1.4, 16.26], [-10.35, 2.29, 17.15], [0.0, 3.19, 18.05], [-10.35, 0.9, 18.55], [0.0, 0.0, 19.45], [-10.36, 3.76, 20.38], [-0.06, 1.45, 20.87], [-10.36, 2.28, 21.71], [-11.8, 3.25, 22.71], [-10.37, 0.98, 23.0], [-0.06, 4.54, 24.01], [-10.32, 0.04, 25.15], [-4.77, 2.24, 37.76], [-5.6, 4.51, 37.26], [-3.9, 4.55, 35.62], [-4.73, 2.28, 35.27], [-3.05, 2.27, 33.52], [-3.89, 4.57, 33.17], [-5.16, 1.11, 31.41], [-3.04, 2.28, 31.08], [-4.33, 3.42, 29.35], [-5.14, 1.12, 28.95], [-3.44, 1.23, 27.02], [-1.37, 2.48, 26.92], [-7.73, 3.39, 37.76], [-8.56, 1.07, 37.26], [-6.86, 1.11, 35.62], [-7.69, 3.43, 35.27], [-6.01, 3.42, 33.52], [-6.84, 1.12, 33.17], [-8.12, 2.25, 31.42], [-5.99, 3.4, 31.1], [-7.26, 4.51, 29.38], [-8.09, 2.2, 28.99], [-6.4, 2.23, 27.1], [-4.31, 3.52, 26.98], [-10.68, 4.54, 37.76], [-11.52, 2.22, 37.26], [-9.82, 2.26, 35.62], [-10.65, 4.58, 35.27], [-8.96, 4.56, 33.52], [-9.8, 2.27, 33.17], [-11.08, 3.41, 31.41], [-8.95, 4.55, 31.1], [-10.22, 1.07, 29.35], [-11.06, 3.37, 28.98], [-9.34, 3.3, 27.19], [-7.24, 4.57, 27.03], [-1.81, 1.1, 37.76], [-2.64, 3.36, 37.26], [-0.94, 3.4, 35.62], [-1.78, 1.14, 35.27], [-0.09, 1.12, 33.52], [-0.93, 3.42, 33.17], [-2.2, 4.57, 31.41], [-0.09, 1.13, 31.07], [-1.37, 2.32, 29.29], [-2.23, 0.04, 28.96], [-0.5, 0.2, 27.26], [-10.13, 1.07, 27.0]], "relaxed_positions_A": [[-8.87, 1.71, 7.04], [-7.4, 2.21, 8.01], [-8.87, 3.41, 8.79], [-7.39, 1.0, 9.38], [-8.88, 4.55, 10.25], [-7.39, 3.74, 11.15], [-8.87, 1.45, 11.66], [-7.39, 2.29, 12.57], [-8.87, 3.19, 13.46], [-7.39, 0.9, 13.96], [-8.87, 0.0, 14.86], [-7.39, 3.69, 15.76], [-8.87, 1.4, 16.26], [-7.39, 2.29, 17.15], [-8.87, 3.19, 18.05], [-7.39, 0.9, 18.55], [-8.87, 0.0, 19.45], [-7.39, 3.72, 20.35], [-8.83, 1.43, 20.82], [-7.36, 2.29, 21.72], [-8.9, 3.26, 22.63], [-7.39, 1.09, 23.23], [-8.85, 0.03, 23.87], [-7.46, 3.81, 24.87], [-5.92, 1.71, 7.04], [-4.44, 2.21, 8.01], [-5.91, 3.41, 8.79], [-4.44, 1.0, 9.38], [-5.92, 4.55, 10.25], [-4.44, 3.74, 11.15], [-5.91, 1.45, 11.66], [-4.44, 2.29, 12.57], [-5.91, 3.19, 13.46], [-4.44, 0.9, 13.96], [-5.91, 0.0, 14.86], [-4.44, 3.69, 15.76], [-5.91, 1.4, 16.26], [-4.44, 2.29, 17.15], [-5.91, 3.19, 18.05], [-4.44, 0.9, 18.55], [-5.91, 0.0, 19.45], [-4.43, 3.7, 20.35], [-5.89, 1.4, 20.91], [-4.41, 2.28, 21.86], [-5.93, 3.29, 22.6], [-4.41, 1.03, 23.37], [-5.88, 4.53, 24.04], [-4.47, 3.45, 24.74], [-2.96, 1.71, 7.04], [-1.48, 2.21, 8.01], [-2.95, 3.41, 8.79], [-1.48, 1.0, 9.38], [-2.97, 4.55, 10.25], [-1.48, 3.74, 11.15], [-2.96, 1.45, 11.66], [-1.48, 2.29, 12.57], [-2.96, 3.19, 13.46], [-1.48, 0.9, 13.96], [-2.96, 0.0, 14.86], [-1.48, 3.69, 15.76], [-2.96, 1.4, 16.26], [-1.48, 2.29, 17.15], [-2.96, 3.19, 18.05], [-1.48, 0.9, 18.55], [-2.96, 0.0, 19.45], [-1.48, 3.7, 20.35], [-2.97, 1.39, 20.93], [-1.52, 2.3, 21.77], [-2.94, 3.27, 22.63], [-1.47, 1.02, 23.3], [-2.92, 4.42, 24.25], [-1.36, 3.52, 24.84], [-0.0, 1.71, 7.04], [-10.35, 2.21, 8.01], [-11.83, 3.41, 8.79], [-10.35, 1.0, 9.38], [-0.01, 4.55, 10.25], [-10.35, 3.74, 11.15], [-11.83, 1.45, 11.66], [-10.35, 2.29, 12.57], [0.0, 3.19, 13.46], [-10.35, 0.9, 13.96], [0.0, 0.0, 14.86], [-10.35, 3.69, 15.76], [0.0, 1.4, 16.26], [-10.35, 2.29, 17.15], [0.0, 3.19, 18.05], [-10.35, 0.9, 18.55], [0.0, 0.0, 19.45], [-10.35, 3.72, 20.32], [-0.04, 1.42, 20.83], [-10.36, 2.26, 21.65], [-11.79, 3.25, 22.59], [-10.37, 0.98, 22.98], [-0.03, 4.56, 23.87], [-10.36, -0.12, 25.06], [-4.75, 2.27, 37.6], [-5.58, 4.54, 37.1], [-3.88, 4.58, 35.45], [-4.71, 2.31, 35.1], [-3.03, 2.3, 33.36], [-3.87, 4.6, 33.01], [-5.15, 1.13, 31.23], [-3.02, 2.29, 30.91], [-4.32, 3.38, 29.16], [-5.12, 1.09, 28.77], [-3.4, 1.19, 26.77], [-1.36, 2.42, 26.73], [-7.71, 3.42, 37.6], [-8.54, 1.1, 37.1], [-6.84, 1.14, 35.45], [-7.67, 3.46, 35.1], [-5.99, 3.45, 33.36], [-6.82, 1.15, 33.01], [-8.1, 2.27, 31.24], [-5.97, 3.42, 30.93], [-7.25, 4.49, 29.18], [-8.06, 2.2, 28.81], [-6.37, 2.16, 26.91], [-4.3, 3.52, 26.77], [-10.66, 4.57, 37.6], [-11.5, 2.25, 37.1], [-9.8, 2.29, 35.45], [-10.63, 4.61, 35.1], [-8.95, 4.59, 33.36], [-9.78, 2.3, 33.01], [-11.06, 3.43, 31.23], [-8.93, 4.57, 30.93], [-10.21, 1.06, 29.17], [-11.05, 3.38, 28.81], [-9.34, 3.26, 27.03], [-7.22, 4.53, 26.81], [-1.79, 1.13, 37.6], [-2.63, 3.39, 37.1], [-0.92, 3.43, 35.45], [-1.76, 1.17, 35.1], [-0.07, 1.15, 33.36], [-0.91, 3.45, 33.01], [-2.19, 4.59, 31.23], [-0.07, 1.14, 30.92], [-1.36, 2.31, 29.13], [-2.22, 0.02, 28.78], [-0.5, 0.16, 27.1], [-10.13, 1.04, 26.82]], "largest_force_eV_per_A": 0.065}, "notes_on_the_results": {"warnings": ["The Fermi level has reached r²SCAN's own conduction band, whose carriers hold it back, so the barriers are less sure. The edges are read just behind the relaxed atoms."]}, "run_times": ["structure search with the learned potential PET-MAD and D3 (144 atoms): 207 s on 16 vCPUs (AMD EPYC).", "r²SCAN+rVV10 potentials and edges of a bulk crystal in our DFT code (6 atoms): 4 s on 16 vCPUs (AMD EPYC).", "HSE06 band edges of a bulk crystal in our DFT code (6 atoms): 6 s on 16 vCPUs (AMD EPYC).", "r²SCAN+rVV10 relaxation of a slab in our DFT code, 3 runs (48 to 144 atoms): 86 to 918 s each on 16 vCPUs (Intel Xeon).", "r²SCAN+rVV10 single point of a slab in our DFT code (144 atoms): 144 s on 60 vCPUs (AMD EPYC).", "r²SCAN+rVV10 single point of a slab in our DFT code, 2 runs (48 to 96 atoms): 56 to 89 s each on 16 vCPUs (AMD EPYC)."]}